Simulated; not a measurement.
{"material": "P6/mmm LaCu₂(0001) on C2/c Ta₂O₅(100)", "family": "metals on semiconductors and insulators", "design": {"substrate": "Ta2O5", "film": "LaCu2", "fit": 1}, "method": "One abrupt interface between two stoichiometric slabs in vacuum, at 0 K, with the film strained to the substrate. Indices are on the axes of each space group's standard setting. Each crystal was relaxed beforehand in r²SCAN+rVV10 in VASP. The learned potential PET-MAD ranked its faces and endings, and with D3 chose the arrangement, and but for magnetic metals and some other magnets set the film's thinning and inner displacements and each slab's far face, which DFT holds as they are. r²SCAN+rVV10 in our DFT code (PAW, 480 eV, dipole correction) relaxed up to 6 Å on each side of the interface, and the same atoms of each slab alone, for up to three pairs of endings. The values are those of the pair with the highest work of separation less the cost of its two cuts, which is the potential's less what the bare slabs gain in DFT. Band edges are those of the unstrained bulk crystals in HSE06, plus any spin–orbit shift from r²SCAN in VASP, lined up by the atoms' potentials in each slab's middle, and followed to the interface along any field there.", "check_against_measurements": {"summary": "The barriers were compared with published measurements on 249 pairs, whatever face was measured and with a pair's two barriers related by its measured gap, and were 0.45 eV off for electrons and 0.53 for holes (root mean square), with the largest misses on wide gaps. Their differences between two substrates under one metal beat predicting none, though for electrons only narrowly without the gaps of over 5 eV, but those between two metals on one substrate didn't: they were 0.44 eV off against 0.38, though 70% of those measured at 0.2 eV or more had the right sign. The works were compared with those of 62 pairs, mostly from liquid drops on ceramics or glass and then raised by 28% (the median by which the solid metals' calculated surface energies exceed their liquids' measured surface tensions), and were 0.76 J/m² too high on average, most of all on nitrides, SiC and diamond, and their differences were worse than predicting none (1.04 against 0.54 J/m²). The dipole is unchecked. Where two metals' barriers were calculated to differ by 0.65 eV or more, the measured difference was typically a third of that, so a ranking of metals is the calculation's, and may not hold in real contacts. The 25 electron barriers that were calculated at 0.6 eV or less, with 1.5 eV or more for holes, were 0.5 eV too low on average. About a fifth of the library was added after this comparison: most of its magnets, ordered alloys and semimetals, every crystal of over 24 atoms, and those with Pr, Nd or a noble gas. Eleven electron barriers with those metals, seven of them Cr's, were then 0.77 eV off, or 0.43 without Cr on BN, which was 2.2 eV too low. Three more were stopped unfinished.", "properties": {"electron barrier": {"bar": "missed, with an error in a change of substrate of 0.63 eV, against a bar of 0.40 and 1.31 for predicting no change", "least_change_taken_as_resolved": "0.65 eV"}, "hole barrier": {"bar": "missed, with an error in a change of substrate of 0.80 eV, against a bar of 0.40 and 1.71 for predicting no change", "least_change_taken_as_resolved": "0.8 eV"}}, "failed": {"a barrier's change between two metals on one substrate": "an error of 0.44 eV, against a bar of 0.40 and 0.38 for predicting no change", "work of separation": "an error in a change of 1.04 J/m², against a bar of 0.45 and 0.54 for predicting no change"}}, "known_limit": "Against measurements of liquid metals on crystals with a gap, this method's works of separation did worse than predicting no change. They are those of ideal, clean faces, and can be many times the measured ones, above all on diamond, SiC and nitrides. Our DFT code often warns that a k-mesh, which is shifted off Γ, lacks the crystal's symmetry. For 107 bulk crystals with that warning, the HSE06 gaps were within 0.1 eV of VASP's. Its effect on the slabs is untested.", "warnings": ["This is the B form of Ta₂O₅, which is made under pressure, and not the form of usual films.", "Nothing tests how far the two crystals would react in time, or whether this interface could be grown. Other faces, endings or oxygen contents can give very different values."], "caution": "Some of these results are doubtful; see the notes after them.", "substrate": {"formula": "Ta2O5", "space_group": "C2/c", "lattice_lengths_A": [12.798, 4.838, 5.511], "face": "(100)", "cells_in_the_ending": 1, "outer_planes_before_relaxing": "O₂, Ta₂ at 0.8 Å, O₂ at 1.2 Å, O₂ at 2.5 Å", "on_the_relaxed_bare_face": "each element's outermost atom lies at a depth of 0.0 Å for O and 0.8 Å for Ta", "hse06_gap_eV": 4.69, "r2scan_rvv10_gap_without_spin_orbit_coupling_eV": 3.68, "spin_orbit_coupling_included": true, "bare_ionisation_energy_eV": 8.86, "bare_electron_affinity_eV": 4.18}, "film": {"formula": "LaCu2", "space_group": "P6/mmm", "lattice_lengths_A": [4.283, 4.283, 3.848], "face": "(0001)", "cells_in_the_ending": 1, "outer_planes_before_relaxing": "La, Cu₂ at 1.9 Å", "on_the_relaxed_bare_face": "each element's outermost atom lies at a depth of 0.0 Å for La and 1.7 Å for Cu", "note": "The lattice lengths are the unstrained crystal's, and the bare levels the strained film's.", "bare_work_function_eV": 2.83}, "fit": "7 cells of LaCu₂(0001) on 4 of Ta₂O₅(100), with [1-540] along [001], in 106.6 Å² and 231 atoms; the film is strained by −1.4% and −2.7% in the plane and +3.5% along its normal", "values": {"electron_barrier_eV": 0.36, "hole_barrier_eV": 4.33, "work_of_separation_J_per_m2": 1.71, "shortest_distance_across_A": 2.33, "interface_dipole_eV": -1.7}, "standard_errors": {"electron_barrier_eV": 0.2, "hole_barrier_eV": 0.2, "interface_dipole_eV": 0.2}, "definitions": {"electron_barrier_eV": "The substrate's conduction edge less the Fermi level.", "hole_barrier_eV": "The Fermi level less the substrate's valence edge.", "work_of_separation_J_per_m2": "The energy to part the interface into two relaxed slabs, with the film still strained.", "shortest_distance_across_A": "The shortest distance between an atom of the substrate and one of the film.", "interface_dipole_eV": "How far joining raises the film's levels against the substrate's, from where a common vacuum level puts them.", "standard_errors": "Rough allowances for tied endings, a field in a slab, charge in r²SCAN's bands or a semimetal's gap on the k-mesh. They aren't statistical, and leave out the method's own error."}, "search": ["the learned potential PET-MAD, with D3's dispersion, relaxed 32 placings of 2 pairs of endings, and has a work of separation of 1.87 J/m² for this one", "Ta₂O₅ ends, before relaxing and in one cell of its face, in O₂, Ta₂ at 0.8 Å, O₂ at 1.2 Å, O₂ at 2.5 Å", "LaCu₂ ends, before relaxing and in one cell of its face, in La, Cu₂ at 1.9 Å"], "other_endings": ["in the same DFT with LaCu₂ ending in Cu₂, La at 1.9 Å, which ranks 0.89 J/m² behind: electron barrier 0.31 eV, hole barrier 4.38 eV, dipole −0.18 eV and work of separation 0.82 J/m², with a bare work function of 4.30 eV for LaCu₂ and Cu–O nearest across (its joined cell's furthest atom, of O, moved 0.44 Å; less sure, for charge in r²SCAN's own bands)"], "bonding": "shortest distance across 2.33 Å (La–O, the film's atom first); contacts within 1.17 times their covalent radii and 0.7 Å of both atoms' shortest: La–O 15.9 per nm² at 2.33–2.96 Å", "structure": {"cell_A": [[0.0, 11.022, 0.0], [-9.676, -5.511, 0.0], [0.0, 0.0, 43.2]], "symbols": "O O Ta Ta O O O O O O Ta Ta O O O O Ta Ta O O O O O O Ta Ta O O O O Ta Ta O O O O O O Ta Ta O O O O Ta Ta O O O O O O Ta Ta O O O O Ta Ta O O O O O O Ta Ta O O O O Ta Ta O O O O O O Ta Ta O O O O Ta Ta O O O O O O Ta Ta O O O O Ta Ta O O O O O O Ta Ta O O O O Ta Ta O O O O O O Ta Ta O O O O Ta Ta O O O O O O Ta Ta O O O O Ta Ta O O O O O O Ta Ta O O O O Ta Ta O O O O O O Ta Ta O O Cu Cu La Cu Cu La Cu Cu La Cu Cu La Cu Cu La Cu Cu La Cu Cu La Cu Cu La Cu Cu La Cu Cu La Cu Cu La Cu Cu La Cu Cu La Cu Cu La Cu Cu La Cu Cu La Cu Cu La Cu Cu La Cu Cu La Cu Cu La Cu Cu La", "substrate_atoms": 168, "positions_from_the_learned_potential_A": [[-4.7, 5.14, 7.05], [-0.15, 2.39, 7.04], [-3.76, 3.65, 7.85], [-1.08, 0.89, 7.85], [-2.57, 2.12, 7.86], [-2.28, 4.88, 7.86], [-0.5, 0.99, 9.65], [-4.35, 3.74, 9.65], [-2.14, 2.86, 10.99], [-2.7, 0.11, 10.99], [-1.19, 1.34, 11.38], [-3.64, 4.09, 11.38], [-0.35, 5.05, 12.2], [-4.49, 2.29, 12.2], [-2.07, 1.22, 13.3], [-2.77, 3.98, 13.3], [-1.23, 4.94, 14.12], [-3.61, 2.19, 14.12], [-0.27, 3.41, 14.5], [-4.56, 0.66, 14.5], [-2.88, 2.55, 15.85], [-1.96, 5.3, 15.85], [-4.56, 4.44, 17.19], [-0.27, 1.68, 17.19], [-3.61, 2.91, 17.58], [-1.23, 0.15, 17.58], [-2.77, 1.12, 18.4], [-2.07, 3.88, 18.4], [-4.5, 2.79, 19.53], [-0.34, 0.04, 19.52], [-3.65, 0.99, 20.32], [-1.21, 3.73, 20.31], [-2.7, 4.98, 20.73], [-2.15, 2.23, 20.75], [-0.58, 4.14, 22.13], [-4.35, 1.35, 22.09], [-2.29, 0.38, 23.79], [-2.75, 3.29, 23.92], [-1.14, 4.38, 23.9], [-3.79, 1.65, 23.89], [-0.37, 2.72, 24.65], [-4.72, 5.51, 24.57], [-4.7, -0.37, 7.05], [-0.15, 7.9, 7.04], [-3.76, -1.86, 7.85], [-1.08, 6.4, 7.85], [-2.57, 7.63, 7.86], [-2.28, -0.63, 7.86], [-0.5, 6.5, 9.65], [-4.35, -1.77, 9.65], [-2.14, 8.37, 10.99], [-2.7, 5.62, 10.99], [-1.19, 6.85, 11.38], [-3.64, -1.42, 11.38], [-0.35, 10.56, 12.2], [-4.49, 7.8, 12.2], [-2.07, 6.73, 13.3], [-2.77, -1.53, 13.3], [-1.23, -0.57, 14.12], [-3.61, 7.7, 14.12], [-0.27, 8.93, 14.5], [-4.56, 6.17, 14.5], [-2.88, 8.06, 15.85], [-1.96, -0.21, 15.85], [-4.56, -1.07, 17.19], [-0.27, 7.19, 17.19], [-3.61, 8.42, 17.58], [-1.23, 5.66, 17.58], [-2.77, 6.63, 18.4], [-2.07, 9.39, 18.4], [-4.48, 8.31, 19.54], [-0.35, 5.55, 19.52], [-3.62, 6.49, 20.24], [-1.22, 9.25, 20.24], [-2.69, -0.53, 20.75], [-2.13, 7.74, 20.73], [-0.41, 9.69, 21.98], [-4.32, 6.84, 22.05], [-2.23, 5.97, 24.37], [-2.55, 8.6, 23.63], [-1.12, 9.88, 23.66], [-3.72, 7.09, 23.77], [-0.15, 8.32, 24.54], [-4.62, 0.02, 24.85], [-9.54, -0.37, 7.05], [-4.99, 7.9, 7.04], [-8.6, -1.86, 7.85], [-5.92, 6.4, 7.85], [-7.41, -3.39, 7.86], [-7.12, -0.63, 7.86], [-5.33, 6.5, 9.65], [-9.18, -1.77, 9.65], [-6.98, -2.65, 10.99], [-7.54, 5.62, 10.99], [-6.03, 6.85, 11.38], [-8.48, -1.42, 11.38], [-5.19, -0.46, 12.2], [-9.33, -3.22, 12.2], [-6.91, 6.73, 13.3], [-7.6, -1.53, 13.3], [-6.07, -0.57, 14.12], [-8.44, -3.32, 14.12], [-5.11, -2.1, 14.5], [-9.4, -4.85, 14.5], [-7.72, -2.96, 15.85], [-6.8, -0.21, 15.85], [-9.4, -1.07, 17.19], [-5.11, 7.19, 17.19], [-8.44, -2.6, 17.58], [-6.07, 5.66, 17.58], [-7.6, 6.63, 18.4], [-6.91, -1.64, 18.4], [-9.33, -2.71, 19.55], [-5.18, 5.55, 19.52], [-8.47, -4.52, 20.31], [-6.03, -1.77, 20.31], [-7.55, -0.54, 20.75], [-6.98, -3.29, 20.75], [-5.38, -1.39, 22.1], [-9.18, -4.18, 22.08], [-7.2, 5.82, 23.97], [-7.54, -2.3, 23.95], [-5.98, -1.12, 23.88], [-8.61, -3.88, 23.87], [-5.0, -2.77, 24.56], [-9.39, 0.09, 24.73], [-9.54, 5.14, 7.05], [-4.99, 2.39, 7.04], [-8.6, 3.65, 7.85], [-5.92, 0.89, 7.85], [-7.41, 2.12, 7.86], [-7.12, 4.88, 7.86], [-5.33, 0.99, 9.65], [-9.18, 3.74, 9.65], [-6.98, 2.86, 10.99], [-7.54, 0.11, 10.99], [-6.03, 1.34, 11.38], [-8.48, 4.09, 11.38], [-5.19, 5.05, 12.2], [-9.33, 2.29, 12.2], [-6.91, 1.22, 13.3], [-7.6, 3.98, 13.3], [-6.07, 4.94, 14.12], [-8.44, 2.19, 14.12], [-5.11, 3.41, 14.5], [-9.4, 0.66, 14.5], [-7.72, 2.55, 15.85], [-6.8, 5.3, 15.85], [-9.4, 4.44, 17.19], [-5.11, 1.68, 17.19], [-8.44, 2.91, 17.58], [-6.07, 0.15, 17.58], [-7.6, 1.12, 18.4], [-6.91, 3.88, 18.4], [-9.32, 2.79, 19.52], [-5.2, 0.04, 19.54], [-8.46, 0.96, 20.22], [-6.07, 3.72, 20.23], [-7.51, 4.99, 20.76], [-6.99, 2.22, 20.75], [-5.25, 4.15, 21.97], [-9.29, 1.32, 21.99], [-6.99, 0.53, 23.9], [-7.48, 3.16, 23.53], [-5.99, 4.34, 23.64], [-8.58, 1.6, 23.66], [-5.22, 2.86, 24.73], [-9.64, 5.5, 24.81], [-4.46, -0.36, 36.16], [-6.76, -1.13, 36.15], [-6.3, 1.22, 34.31], [-4.47, -0.36, 32.33], [-6.77, -1.14, 32.33], [-6.31, 1.28, 30.41], [-4.4, -0.3, 28.58], [-6.75, -1.07, 28.69], [-6.12, 1.17, 26.45], [-7.23, -3.51, 36.16], [-9.53, -4.28, 36.15], [-9.07, -1.93, 34.31], [-7.24, -3.51, 32.33], [-9.53, -4.29, 32.33], [-9.11, -1.93, 30.43], [-7.25, -3.51, 28.59], [-9.52, -4.29, 28.4], [-8.84, -1.78, 26.52], [-3.08, 6.73, 36.16], [-5.38, 5.95, 36.15], [-4.92, -2.72, 34.31], [-3.09, 6.72, 32.33], [-5.38, 5.95, 32.33], [-4.9, -2.75, 30.46], [-3.13, 6.65, 28.42], [-5.43, 5.89, 28.44], [-5.03, -2.61, 26.9], [-0.32, 9.88, 36.16], [-2.61, 9.1, 36.15], [-2.16, 0.43, 34.31], [-0.32, 9.87, 32.33], [-2.62, 9.09, 32.33], [-2.13, 0.42, 30.38], [-0.35, 9.83, 28.34], [-2.61, 9.06, 28.39], [-2.05, 0.48, 26.46], [-5.85, 3.58, 36.16], [-8.14, 2.8, 36.15], [-7.69, 5.16, 34.31], [-5.85, 3.57, 32.33], [-8.15, 2.8, 32.33], [-7.72, 5.1, 30.38], [-5.88, 3.55, 28.33], [-8.17, 2.78, 28.26], [-7.87, 5.23, 26.5], [-1.7, 2.79, 36.16], [-4.0, 2.01, 36.15], [-3.54, 4.37, 34.31], [-1.71, 2.79, 32.33], [-4.0, 2.01, 32.33], [-3.56, 4.35, 30.36], [-1.66, 2.77, 28.37], [-3.96, 2.04, 28.37], [-3.6, 4.24, 26.31], [-8.61, 0.43, 36.16], [-1.23, 5.16, 36.15], [-0.77, 7.52, 34.31], [-8.62, 0.43, 32.33], [-1.24, 5.16, 32.33], [-0.79, 7.5, 30.38], [-8.62, 0.45, 28.47], [-1.25, 5.09, 28.4], [-0.93, 7.23, 26.47]], "relaxed_positions_A": [[-4.7, 5.14, 7.05], [-0.15, 2.39, 7.04], [-3.76, 3.65, 7.85], [-1.08, 0.89, 7.85], [-2.57, 2.12, 7.86], [-2.28, 4.88, 7.86], [-0.5, 0.99, 9.65], [-4.35, 3.74, 9.65], [-2.14, 2.86, 10.99], [-2.7, 0.11, 10.99], [-1.19, 1.34, 11.38], [-3.64, 4.09, 11.38], [-0.35, 5.05, 12.2], [-4.49, 2.29, 12.2], [-2.07, 1.22, 13.3], [-2.77, 3.98, 13.3], [-1.23, 4.94, 14.12], [-3.61, 2.19, 14.12], [-0.27, 3.41, 14.5], [-4.56, 0.66, 14.5], [-2.88, 2.55, 15.85], [-1.96, 5.3, 15.85], [-4.56, 4.44, 17.19], [-0.27, 1.68, 17.19], [-3.61, 2.91, 17.58], [-1.23, 0.15, 17.58], [-2.77, 1.12, 18.4], [-2.07, 3.88, 18.4], [-4.49, 2.8, 19.49], [-0.34, 0.06, 19.49], [-3.66, 1.03, 20.34], [-1.2, 3.78, 20.29], [-2.66, 5.03, 20.74], [-2.17, 2.28, 20.77], [-0.4, 4.14, 22.02], [-4.37, 1.34, 22.08], [-2.11, 0.69, 23.78], [-2.63, 3.52, 23.96], [-1.0, 4.58, 23.73], [-3.64, 1.88, 23.79], [-0.26, 2.91, 24.67], [-4.53, 5.68, 24.52], [-4.7, -0.37, 7.05], [-0.15, 7.9, 7.04], [-3.76, -1.86, 7.85], [-1.08, 6.4, 7.85], [-2.57, 7.63, 7.86], [-2.28, -0.63, 7.86], [-0.5, 6.5, 9.65], [-4.35, -1.77, 9.65], [-2.14, 8.37, 10.99], [-2.7, 5.62, 10.99], [-1.19, 6.85, 11.38], [-3.64, -1.42, 11.38], [-0.35, 10.56, 12.2], [-4.49, 7.8, 12.2], [-2.07, 6.73, 13.3], [-2.77, -1.53, 13.3], [-1.23, -0.57, 14.12], [-3.61, 7.7, 14.12], [-0.27, 8.93, 14.5], [-4.56, 6.17, 14.5], [-2.88, 8.06, 15.85], [-1.96, -0.21, 15.85], [-4.56, -1.07, 17.19], [-0.27, 7.19, 17.19], [-3.61, 8.42, 17.58], [-1.23, 5.66, 17.58], [-2.77, 6.63, 18.4], [-2.07, 9.39, 18.4], [-4.48, 8.32, 19.5], [-0.35, 5.57, 19.49], [-3.65, 6.53, 20.29], [-1.21, 9.29, 20.26], [-2.66, -0.48, 20.75], [-2.15, 7.77, 20.75], [-0.32, 9.72, 21.92], [-4.41, 6.86, 22.03], [-2.07, 6.16, 23.7], [-2.58, 8.96, 23.48], [-1.04, 10.08, 23.6], [-3.58, 7.35, 23.66], [-0.21, 8.5, 24.47], [-4.55, 0.25, 24.67], [-9.54, -0.37, 7.05], [-4.99, 7.9, 7.04], [-8.6, -1.86, 7.85], [-5.92, 6.4, 7.85], [-7.41, -3.39, 7.86], [-7.12, -0.63, 7.86], [-5.33, 6.5, 9.65], [-9.18, -1.77, 9.65], [-6.98, -2.65, 10.99], [-7.54, 5.62, 10.99], [-6.03, 6.85, 11.38], [-8.48, -1.42, 11.38], [-5.19, -0.46, 12.2], [-9.33, -3.22, 12.2], [-6.91, 6.73, 13.3], [-7.6, -1.53, 13.3], [-6.07, -0.57, 14.12], [-8.44, -3.32, 14.12], [-5.11, -2.1, 14.5], [-9.4, -4.85, 14.5], [-7.72, -2.96, 15.85], [-6.8, -0.21, 15.85], [-9.4, -1.07, 17.19], [-5.11, 7.19, 17.19], [-8.44, -2.6, 17.58], [-6.07, 5.66, 17.58], [-7.6, 6.63, 18.4], [-6.91, -1.64, 18.4], [-9.34, -2.71, 19.51], [-5.18, 5.56, 19.48], [-8.5, -4.48, 20.36], [-6.03, -1.73, 20.33], [-7.52, -0.49, 20.74], [-7.01, -3.23, 20.76], [-5.31, -1.39, 22.07], [-9.19, -4.2, 22.11], [-7.02, 6.07, 23.88], [-7.48, -2.06, 23.97], [-5.87, -0.92, 23.85], [-8.49, -3.68, 23.86], [-4.94, -2.59, 24.52], [-9.44, 0.15, 24.73], [-9.54, 5.14, 7.05], [-4.99, 2.39, 7.04], [-8.6, 3.65, 7.85], [-5.92, 0.89, 7.85], [-7.41, 2.12, 7.86], [-7.12, 4.88, 7.86], [-5.33, 0.99, 9.65], [-9.18, 3.74, 9.65], [-6.98, 2.86, 10.99], [-7.54, 0.11, 10.99], [-6.03, 1.34, 11.38], [-8.48, 4.09, 11.38], [-5.19, 5.05, 12.2], [-9.33, 2.29, 12.2], [-6.91, 1.22, 13.3], [-7.6, 3.98, 13.3], [-6.07, 4.94, 14.12], [-8.44, 2.19, 14.12], [-5.11, 3.41, 14.5], [-9.4, 0.66, 14.5], [-7.72, 2.55, 15.85], [-6.8, 5.3, 15.85], [-9.4, 4.44, 17.19], [-5.11, 1.68, 17.19], [-8.44, 2.91, 17.58], [-6.07, 0.15, 17.58], [-7.6, 1.12, 18.4], [-6.91, 3.88, 18.4], [-9.33, 2.8, 19.49], [-5.18, 0.05, 19.51], [-8.5, 1.02, 20.32], [-6.05, 3.77, 20.26], [-7.48, 5.04, 20.75], [-7.0, 2.26, 20.75], [-5.16, 4.15, 21.94], [-9.18, 1.32, 22.09], [-6.96, 0.66, 24.01], [-7.4, 3.42, 23.61], [-5.82, 4.58, 23.63], [-8.44, 1.88, 23.77], [-5.06, 3.02, 24.63], [-9.49, 5.64, 24.74], [-4.24, -0.01, 36.24], [-6.54, -0.79, 36.24], [-6.08, 1.57, 34.4], [-4.25, -0.01, 32.41], [-6.54, -0.79, 32.42], [-6.08, 1.58, 30.43], [-4.14, 0.01, 28.53], [-6.47, -0.81, 28.59], [-5.91, 1.42, 26.41], [-7.01, -3.16, 36.24], [-9.3, -3.94, 36.24], [-8.85, -1.58, 34.4], [-7.01, -3.16, 32.41], [-9.31, -3.94, 32.42], [-8.84, -1.6, 30.44], [-6.98, -3.22, 28.53], [-9.24, -3.99, 28.43], [-8.57, -1.51, 26.45], [-2.86, 7.07, 36.24], [-5.16, 6.3, 36.24], [-4.7, -2.37, 34.4], [-2.87, 7.07, 32.41], [-5.16, 6.29, 32.42], [-4.67, -2.4, 30.5], [-2.92, 6.94, 28.49], [-5.23, 6.15, 28.45], [-4.68, -2.4, 26.82], [-0.1, 10.22, 36.24], [-2.39, 9.45, 36.24], [-1.93, 0.78, 34.4], [-0.1, 10.22, 32.41], [-2.4, 9.44, 32.42], [-1.9, 0.8, 30.4], [-0.12, 10.16, 28.37], [-2.36, 9.4, 28.42], [-1.65, 0.93, 26.37], [-5.63, 3.92, 36.24], [-7.92, 3.15, 36.24], [-7.46, 5.5, 34.4], [-5.63, 3.92, 32.41], [-7.93, 3.14, 32.42], [-7.5, 5.43, 30.4], [-5.69, 3.81, 28.35], [-7.99, 3.04, 28.32], [-7.71, 5.36, 26.42], [-1.48, 3.14, 36.24], [-3.77, 2.36, 36.24], [-3.32, 4.72, 34.4], [-1.48, 3.13, 32.41], [-3.78, 2.36, 32.42], [-3.35, 4.66, 30.39], [-1.41, 3.1, 28.34], [-3.72, 2.35, 28.37], [-3.52, 4.56, 26.35], [-8.39, 0.78, 36.24], [-1.01, 5.51, 36.24], [-0.55, 7.86, 34.4], [-8.4, 0.77, 32.41], [-1.02, 5.5, 32.42], [-0.58, 7.84, 30.43], [-8.38, 0.7, 28.5], [-1.03, 5.39, 28.47], [-0.7, 7.48, 26.55]], "largest_force_eV_per_A": 0.057}, "notes_on_the_results": {"warnings": ["The Fermi level has reached r²SCAN's own conduction band, whose carriers hold it back, so the barriers are less sure. The edges are read just behind the relaxed atoms."]}, "run_times": ["structure search with the learned potential PET-MAD and D3 (231 atoms): 540 s on 16 vCPUs (AMD EPYC).", "r²SCAN+rVV10 potentials and edges of a bulk crystal in our DFT code (14 atoms): 9 s on 16 vCPUs (Intel Xeon).", "HSE06 band edges of a bulk crystal in our DFT code (14 atoms): 10 s on 16 vCPUs (AMD EPYC).", "r²SCAN+rVV10 relaxation of a slab in our DFT code, 3 runs (168 to 231 atoms): 132 to 2,290 s each on 16 vCPUs (AMD EPYC).", "r²SCAN+rVV10 single point of a slab in our DFT code (231 atoms): 438 s on 60 vCPUs (Intel Xeon).", "r²SCAN+rVV10 single point of a slab in our DFT code (168 atoms): 202 s on 16 vCPUs (AMD EPYC).", "r²SCAN+rVV10 relaxation of a slab in our DFT code, 4 runs (63 to 231 atoms): 446 to 4,069 s each on 16 vCPUs (AMD EPYC).", "r²SCAN+rVV10 single point of a slab in our DFT code, 2 runs (63 atoms): 514 to 700 s each on 16 vCPUs (AMD EPYC).", "r²SCAN+rVV10 single point of a slab in our DFT code (231 atoms): 3,005 s on 60 vCPUs (AMD EPYC)."]}